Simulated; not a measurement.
{"material": "amorphous Si₈₁Sc₁₁Y₈ oxide", "family": "silicate, aluminate and oxynitride glasses", "design": {"Al": 0, "Mg": 0, "Sr": 0, "La": 0, "Y": 8, "Sc": 11, "Ta": 0, "Ti": 0, "nitrogen": 0}, "nominal_atomic_percent": {"Si": 27.88, "Sc": 3.79, "Y": 2.75, "O": 65.58}, "method": "One small cell of this glass, which a learned potential quenched from the melt. r²SCAN in the DFT code relaxed the atoms without spin, in a cell whose volume the potential had set, and HSE06 was run on the result. A gap lies between a cell's highest filled and lowest empty levels at Γ, so tail and defect states count. The formation energy is from the elements' crystals and O₂ and N₂ molecules, with no correction. The quench is many orders of magnitude faster than any real melt's, and the glass has no hydrogen or pores, so a deposited film may be denser or lighter. This composition may crystallise or unmix when it is really melted.", "check_against_measurements": "None of these values has been checked against measurements.", "atoms_in_the_cell": {"O": 53, "Sc": 4, "Si": 22, "Y": 2}, "shows_crystalline_order": false, "formation_energy_ev_per_atom": -3.072, "r2scan_gap_ev": 4.863, "hse06_gap_ev": 6.186, "relaxation": {"converged": true, "steps": 9, "energy_change_ev": -0.107, "largest_force_left_ev_per_angstrom": 0.02}, "structure_from_the_learned_potential": {"cubic_cell_side_angstrom": 10.616, "positions_angstrom": {"O": [[5.742, 6.691, 7.839], [3.528, 1.47, 10.023], [6.953, 9.317, 4.434], [8.171, 7.534, 9.218], [0.724, 7.916, 5.908], [0.838, 10.151, 7.159], [9.209, 9.938, 9.604], [10.108, 2.495, 1.762], [2.957, 0.996, 7.394], [1.683, 7.411, 2.582], [6.273, 6.917, 5.052], [8.654, 4.589, 1.056], [0.968, 10.061, 2.587], [3.004, 7.526, 10.346], [4.149, 5.278, 9.452], [3.806, 3.596, 5.497], [0.101, 8.015, 8.536], [4.642, 8.513, 3.369], [2.59, 8.346, 7.855], [9.457, 10.582, 1.505], [5.833, 7.094, 10.363], [10.485, 4.274, 7.623], [9.792, 7.747, 0.474], [6.734, 7.515, 2.392], [2.09, 9.917, 10.005], [9.67, 7.71, 3.784], [7.89, 2.53, 7.879], [3.975, 6.201, 5.837], [0.812, 1.773, 6.046], [3.556, 10.318, 1.55], [10.375, 3.741, 10.114], [4.558, 2.915, 7.96], [6.853, 4.881, 9.662], [4.615, 9.274, 9.485], [0.119, 3.848, 4.796], [2.604, 5.17, 3.719], [7.968, 1.56, 10.559], [6.141, 2.129, 5.934], [5.994, 4.63, 6.428], [1.422, 1.272, 1.062], [1.718, 5.224, 6.205], [8.048, 0.316, 6.3], [1.539, 5.499, 9.436], [2.91, 5.446, 1.164], [1.967, 3.043, 8.705], [8.76, 8.434, 6.158], [7.045, 9.679, 0.321], [9.693, 5.982, 5.835], [10.513, 1.276, 3.725], [2.509, 10.431, 5.046], [8.786, 2.471, 5.38], [0.522, 5.021, 1.916], [6.372, 9.167, 7.036]], "Sc": [[8.146, 3.265, 9.646], [6.483, 8.672, 8.863], [2.732, 9.438, 3.37], [10.524, 8.46, 2.231]], "Si": [[10.335, 2.276, 4.95], [3.268, 2.095, 8.531], [7.517, 9.466, 5.967], [7.706, 1.885, 6.432], [5.645, 5.854, 9.283], [5.106, 3.259, 6.458], [1.817, 0.527, 6.318], [1.045, 8.581, 7.348], [2.879, 5.911, 10.239], [3.007, 5.02, 5.275], [5.528, 6.165, 6.269], [8.374, 0.049, 0.235], [0.128, 0.959, 2.112], [6.152, 8.022, 3.841], [9.538, 8.336, 9.563], [3.076, 8.81, 9.331], [2.657, 0.477, 0.398], [0.154, 4.818, 6.097], [0.827, 4.135, 8.921], [9.832, 7.528, 5.363], [10.137, 3.96, 1.177], [1.896, 5.797, 2.399]], "Y": [[5.177, 8.799, 1.12], [7.82, 6.521, 0.689]]}}, "structure_relaxed_by_dft": {"cubic_cell_side_angstrom": 10.616, "positions_angstrom": {"O": [[5.706, 6.733, 7.856], [3.508, 1.465, 10.037], [6.948, 9.333, 4.436], [8.131, 7.551, 9.226], [0.727, 7.922, 5.905], [0.782, 10.15, 7.177], [9.225, 9.927, 9.608], [10.042, 2.471, 1.76], [2.925, 0.959, 7.423], [1.67, 7.356, 2.556], [6.293, 6.942, 5.084], [8.694, 4.583, 0.956], [0.99, 10.03, 2.585], [2.975, 7.52, 10.347], [4.132, 5.283, 9.43], [3.804, 3.606, 5.543], [0.065, 7.979, 8.518], [4.636, 8.527, 3.39], [2.557, 8.361, 7.874], [9.47, 10.565, 1.503], [5.815, 7.082, 10.386], [10.493, 4.296, 7.627], [9.771, 7.725, 0.466], [6.732, 7.535, 2.418], [2.073, 9.916, 10.024], [9.672, 7.726, 3.774], [7.926, 2.557, 7.829], [3.986, 6.219, 5.79], [0.775, 1.79, 6.092], [3.557, 10.333, 1.561], [10.419, 3.645, 10.091], [4.599, 2.834, 7.962], [6.83, 4.868, 9.638], [4.589, 9.288, 9.501], [0.159, 3.857, 4.81], [2.599, 5.144, 3.722], [7.995, 1.557, 10.521], [6.162, 2.164, 5.897], [5.971, 4.651, 6.505], [1.414, 1.281, 1.073], [1.729, 5.254, 6.222], [8.067, 0.332, 6.281], [1.518, 5.486, 9.481], [2.96, 5.431, 1.169], [2.018, 3.077, 8.652], [8.766, 8.441, 6.154], [7.057, 9.695, 0.326], [9.7, 5.987, 5.817], [10.612, 1.284, 3.73], [2.451, 10.464, 5.066], [8.795, 2.488, 5.32], [0.558, 4.949, 1.89], [6.391, 9.197, 7.048]], "Sc": [[8.147, 3.25, 9.606], [6.438, 8.668, 8.856], [2.727, 9.488, 3.414], [10.551, 8.436, 2.209]], "Si": [[10.358, 2.29, 4.938], [3.277, 2.069, 8.538], [7.528, 9.48, 5.959], [7.724, 1.904, 6.38], [5.631, 5.862, 9.293], [5.119, 3.257, 6.471], [1.763, 0.536, 6.356], [1.02, 8.582, 7.355], [2.876, 5.906, 10.246], [3.013, 5.022, 5.279], [5.519, 6.187, 6.284], [8.397, 0.049, 0.224], [0.123, 0.954, 2.114], [6.142, 8.039, 3.86], [9.513, 8.325, 9.564], [3.055, 8.815, 9.345], [2.641, 0.474, 0.414], [0.17, 4.836, 6.102], [0.845, 4.118, 8.918], [9.838, 7.536, 5.351], [10.152, 3.915, 1.142], [1.91, 5.75, 2.385]], "Y": [[5.203, 8.84, 1.143], [7.815, 6.51, 0.698]]}}, "run_times": ["a learned potential's quench at 7 K/ps in LAMMPS, 4 melts to a run, 4 runs (398 to 401 atoms): 4,592 to 4,696 s each on 4 vCPUs (AMD EPYC, Intel Xeon).", "a learned potential's quench of 6 small cells in LAMMPS (81 atoms): 209 s on 4 vCPUs (AMD EPYC).", "r²SCAN relaxation, 6 runs (79 to 81 atoms): 36 to 65 s each on 16 vCPUs (AMD EPYC).", "r²SCAN single point, 6 runs (79 to 81 atoms): 6 to 15 s each on 16 vCPUs (AMD EPYC, Intel Xeon).", "HSE06 single point, 6 runs (79 to 81 atoms): 15 to 38 s each on 16 vCPUs (AMD EPYC, Intel Xeon)."]}